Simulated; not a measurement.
{"series": "Reactions of SiH4 in the gas: insertion at Si–H", "what_changes": "the other molecule", "about": "These values are gathered from the members' own records, and the series may have further members that aren't given here. A pair of members is compared in the methods that have both. The methods disagree on it if two put it in opposite orders, each by more than any stated margin, and it's otherwise too close to tell if one is within that margin. Signs are counted likewise. A percentage is null where the mean size is within the margin. Agreement between methods doesn't show that they're right.", "quantities": [{"quantity": "the reaction's enthalpy at 298 K, in kJ/mol", "methods_and_checks": ["Single points in def2-TZVPD in PySCF, on ωB97X-D3(BJ) structures (or in a few cases ωB97X-V's) that the learned potential OrbMol-v2 proposed, with harmonic thermal terms. Each is one reaction of free molecules in the gas, which was listed by rule, and the pair may react faster in another way. Against measurements on small molecules, ωB97M-V missed three of our five marks. Its reaction enthalpies are off by 7 kJ/mol on average (8%) in 27 cases with no transition metal, which passed, and by 20 (24%) in 14 with one, which missed. Its 16 rates of abstraction are off threefold on average, which passed. Its 12 other rates are off twentyfold, and their changes between like cases by 106%, which missed. The worst are its only two of transition metals: Ti(NMe2)4 with NH3 is ten million times too slow, for no known reason, and Fe(CO)4 with H2, which changes spin, 20,000 times too fast. Its 20 activation energies are off by 7 kJ/mol (42%), which missed. In that order CCSD(T), which lacks that Ti case, is off by 6%, 16%, elevenfold, eightfold and 21%. Four more cases have no calculated rate. Nearly all the rates are of silanes and germanes, and none is of Mo, W, Ru, Rh or Ir, nor of an exchange between centres, a silylation, an addition to an oxo or a transfer of O."], "members": [{"member": "SiH4 + GeH2 → GeH3SiH3", "note": "Its own record has doubts.", "ωB97M-V": -165.7, "PW6B95-D3(BJ)": -170.8, "PBE0-D3(BJ)": -189.4, "r²SCAN-D4": -192.7}, {"member": "SiH4 + SiH2 → Si2H6", "note": "Its own record has doubts.", "ωB97M-V": -217.9, "PW6B95-D3(BJ)": -232.4, "PBE0-D3(BJ)": -247.2, "r²SCAN-D4": -250.8}], "agreement": {"margin": 4.0, "all methods": {"on_each_member's_sign": {"agree": 2, "disagree": 0}, "on_each_pair's_order": {"agree": 1, "disagree": 0}}, "PW6B95-D3(BJ) against ωB97M-V": {"on_each_member's_sign": {"agree": 2, "disagree": 0}, "on_each_pair's_order": {"agree": 1, "disagree": 0}, "mean_difference": -9.8, "mean_absolute_difference_as_percent_of_the_mean_size": 5.1, "mean_absolute_difference_in_changes_between_members_as_percent_of_their_mean_size": 18.0}, "PBE0-D3(BJ) against ωB97M-V": {"on_each_member's_sign": {"agree": 2, "disagree": 0}, "on_each_pair's_order": {"agree": 1, "disagree": 0}, "mean_difference": -26.5, "mean_absolute_difference_as_percent_of_the_mean_size": 13.8, "mean_absolute_difference_in_changes_between_members_as_percent_of_their_mean_size": 10.7}, "r²SCAN-D4 against ωB97M-V": {"on_each_member's_sign": {"agree": 2, "disagree": 0}, "on_each_pair's_order": {"agree": 1, "disagree": 0}, "mean_difference": -30.0, "mean_absolute_difference_as_percent_of_the_mean_size": 15.6, "mean_absolute_difference_in_changes_between_members_as_percent_of_their_mean_size": 11.3}}}, {"quantity": "the enthalpy of the fastest path's highest saddle over the free reactants at 298 K, in kJ/mol", "methods_and_checks": ["Single points in def2-TZVPD in PySCF, on ωB97X-D3(BJ) structures (or in a few cases ωB97X-V's) that the learned potential OrbMol-v2 proposed, with harmonic thermal terms. Each is one reaction of free molecules in the gas, which was listed by rule, and the pair may react faster in another way. Against measurements on small molecules, ωB97M-V missed three of our five marks. Its reaction enthalpies are off by 7 kJ/mol on average (8%) in 27 cases with no transition metal, which passed, and by 20 (24%) in 14 with one, which missed. Its 16 rates of abstraction are off threefold on average, which passed. Its 12 other rates are off twentyfold, and their changes between like cases by 106%, which missed. The worst are its only two of transition metals: Ti(NMe2)4 with NH3 is ten million times too slow, for no known reason, and Fe(CO)4 with H2, which changes spin, 20,000 times too fast. Its 20 activation energies are off by 7 kJ/mol (42%), which missed. In that order CCSD(T), which lacks that Ti case, is off by 6%, 16%, elevenfold, eightfold and 21%. Four more cases have no calculated rate. Nearly all the rates are of silanes and germanes, and none is of Mo, W, Ru, Rh or Ir, nor of an exchange between centres, a silylation, an addition to an oxo or a transfer of O."], "members": [{"member": "SiH4 + GeH2 → GeH3SiH3", "note": "Its own record has doubts.", "ωB97M-V": -10.6, "PW6B95-D3(BJ)": -22.8, "PBE0-D3(BJ)": -37.9, "r²SCAN-D4": -46.0}, {"member": "SiH4 + SiH2 → Si2H6", "note": "Its own record has doubts.", "ωB97M-V": -34.7, "PW6B95-D3(BJ)": -44.8, "PBE0-D3(BJ)": -51.4, "r²SCAN-D4": -51.6}], "agreement": {"margin": 4.0, "all methods": {"on_each_member's_sign": {"agree": 2, "disagree": 0}, "on_each_pair's_order": {"agree": 1, "disagree": 0}}, "PW6B95-D3(BJ) against ωB97M-V": {"on_each_member's_sign": {"agree": 2, "disagree": 0}, "on_each_pair's_order": {"agree": 1, "disagree": 0}, "mean_difference": -11.1, "mean_absolute_difference_as_percent_of_the_mean_size": 49.2, "mean_absolute_difference_in_changes_between_members_as_percent_of_their_mean_size": 8.7}, "PBE0-D3(BJ) against ωB97M-V": {"on_each_member's_sign": {"agree": 2, "disagree": 0}, "on_each_pair's_order": {"agree": 1, "disagree": 0}, "mean_difference": -22.0, "mean_absolute_difference_as_percent_of_the_mean_size": 97.1, "mean_absolute_difference_in_changes_between_members_as_percent_of_their_mean_size": 44.0}, "r²SCAN-D4 against ωB97M-V": {"on_each_member's_sign": {"agree": 2, "disagree": 0}, "on_each_pair's_order": {"agree": 1, "disagree": 0}, "mean_difference": -26.1, "mean_absolute_difference_as_percent_of_the_mean_size": 115.5, "mean_absolute_difference_in_changes_between_members_as_percent_of_their_mean_size": 76.8}}}]}